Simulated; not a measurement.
{"series": "Diffusion of the Si vacancy along interfaces of CoSi (B20)", "what_changes": "the liner or cap", "about": "These values are gathered from the members' own records, and the series may have further members that aren't given here. A pair of members is compared in the methods that have both. The methods disagree on it if two put it in opposite orders, each by more than any stated margin, and it's otherwise too close to tell if one is within that margin. Signs are counted likewise. A percentage is null where the mean size is within the margin. Agreement between methods doesn't show that they're right.", "quantities": [{"quantity": "migration barrier in the easiest direction, in eV", "methods_and_checks": [{"for": ["coincidence interface of B20 CoSi(001) with N-terminated TiN(111)", "coincidence interface of B20 CoSi(001) with O-terminated α-quartz SiO2(0001)", "coincidence interface of B20 CoSi(001) with Ru(0001)", "coincidence interface of B20 CoSi(001) with Ta-terminated WC-type TaN(0001)", "coincidence interface of B20 CoSi(001) with Ti(0001)", "coincidence interface of B20 CoSi(001) with Ti-terminated TiN(111)", "coincidence interface of B20 CoSi(001) with TiN(001)", "coincidence interface of B20 CoSi(001) with bcc Ta(110)"], "about": "r²SCAN forms and saddles in the DFT code, from a learned potential's search, with the other methods as single points on those structures, scaled to their own lattices. They're at 0 K, with one defect in a small periodic cell. Each migration barrier counts from the lowest state in its own cell, so an interface that binds the mover can have a higher one than the crystal and still carry more. A migration barrier leaves out the cost of forming the defect. Antisites weren't sought beside a guest, while one of the host's own defects stands for any small group that was found with that atom less or more. Guests weren't tried inside the liner or cap. This sort missed its lab check, of activation energies along wires' interfaces. Differences between liners or caps were off by 0.39 eV, or 128% of their measured size. Real liners and caps are often amorphous, and ours are crystals."}, {"for": ["coincidence interface of B20 CoSi(001) with two sheets of graphene"], "about": "r²SCAN+rVV10 forms and saddles in the DFT code, from a learned potential's search, with the other methods as single points on those structures, scaled to their own lattices. They're at 0 K, with one defect in a small periodic cell. Each migration barrier counts from the lowest state in its own cell, so an interface that binds the mover can have a higher one than the crystal and still carry more. A migration barrier leaves out the cost of forming the defect. Antisites weren't sought beside a guest, while one of the host's own defects stands for any small group that was found with that atom less or more. Guests weren't tried inside the liner or cap. This sort missed its lab check, of activation energies along wires' interfaces. Differences between liners or caps were off by 0.39 eV, or 128% of their measured size. Real liners and caps are often amorphous, and ours are crystals."}], "members": [{"member": "coincidence interface of B20 CoSi(001) with N-terminated TiN(111)", "note": "At the interface its lowest form is Co on Si and an empty site of Co, which in r²SCAN is 0.06 eV under the lowest listed one with no antisite. For the Si vacancy, at the interface: in r²SCAN, the cell without the defect is magnetic, which may be an artefact. For the Si vacancy, at the interface: the final single point at its lowest form is magnetic, which lowers it by 0.97 eV in r²SCAN, and it wasn't relaxed in that state. For the Si vacancy, at the interface: the final single point at its highest point along [100] is magnetic, which lowers it by 0.83 eV in r²SCAN, and it wasn't relaxed in that state. r²SCAN gives CoSi moments here that are probably that functional's error, and which have moved its values at such interfaces by up to about 30%. So the other methods are the better guide.", "r²SCAN": 1.32, "PBEsol": 1.35, "RPBE": 1.08}, {"member": "coincidence interface of B20 CoSi(001) with O-terminated α-quartz SiO2(0001)", "note": "At the interface its lowest form is Co on Si and an empty site of Co, which in r²SCAN is 0.16 eV under the lowest listed one with no antisite. For the Si vacancy, at the interface: in r²SCAN, PBEsol and RPBE, the cell without the defect is magnetic, which may be an artefact. For the Si vacancy, at the interface: the final single point at its lowest form is magnetic, which lowers it by 2.76 eV in r²SCAN, 0.08 eV in PBEsol and 0.34 eV in RPBE, and it wasn't relaxed in that state. For the Si vacancy, at the interface: the final single point at its highest point along [100] is magnetic, which lowers it by 2.52 eV in r²SCAN, 0.06 eV in PBEsol and 0.27 eV in RPBE, and it wasn't relaxed in that state. r²SCAN gives CoSi moments here that are probably that functional's error, and which have moved its values at such interfaces by up to about 30%. So the other methods are the better guide. The clean interface already has Si on a site of the crystal's Co (0.2 Å from the plane) and Co on a site of the crystal's Si (1.7 Å from the plane). Sites here are named by their atoms in the clean cell. So a guest or vacancy in such an atom's place is really on the other sublattice, and its binding includes that antisite's removal, while the other element in its place restores the crystal's order.", "r²SCAN": 1.79, "PBEsol": 1.65, "RPBE": 1.34}, {"member": "coincidence interface of B20 CoSi(001) with Ru(0001)", "note": "At the interface its lowest form is Co on Si and an empty site of Co, which in r²SCAN is 0.41 eV under the lowest listed one with no antisite. For the Si vacancy, at the interface: in r²SCAN, the cell without the defect is magnetic, which may be an artefact. For the Si vacancy, at the interface: the final single point at its lowest form is magnetic, which lowers it by 0.67 eV in r²SCAN and 0.06 eV in RPBE, and it wasn't relaxed in that state. For the Si vacancy, at the interface: the final single point at its highest point along [100] is magnetic, which lowers it by 0.51 eV in r²SCAN, and it wasn't relaxed in that state. r²SCAN gives CoSi moments here that are probably that functional's error, and which have moved its values at such interfaces by up to about 30%. So the other methods are the better guide.", "r²SCAN": 1.52, "PBEsol": 1.5, "RPBE": 1.3}, {"member": "coincidence interface of B20 CoSi(001) with Ta-terminated WC-type TaN(0001)", "note": "For the Si vacancy, at the interface: in r²SCAN, the cell without the defect is magnetic, which may be an artefact. For the Si vacancy, at the interface: the final single point at its lowest form is magnetic, which lowers it by 0.44 eV in r²SCAN, and it wasn't relaxed in that state. For the Si vacancy, at the interface: the final single point at its highest point along [100] is magnetic, which lowers it by 0.54 eV in r²SCAN, and it wasn't relaxed in that state. r²SCAN gives CoSi moments here that are probably that functional's error, and which have moved its values at such interfaces by up to about 30%. So the other methods are the better guide.", "r²SCAN": 2.02, "PBEsol": 2.21, "RPBE": 1.92}, {"member": "coincidence interface of B20 CoSi(001) with Ti(0001)", "note": "At the interface its lowest form is Co on Si and an empty site of Co, which in r²SCAN is 0.01 eV under the lowest listed one with no antisite. For the Si vacancy, at the interface: the host can rebuild around it into a structure that is 0.91 eV lower in r²SCAN, at the relaxations' settings. That was set aside, so its forms here are only metastable, and a route through rebuilt ones might have a lower top. For the Si vacancy, at the interface: in r²SCAN, the cell without the defect is magnetic, which may be an artefact. For the Si vacancy, at the interface: the final single point at its lowest form is magnetic, which lowers it by 0.27 eV in r²SCAN, and it wasn't relaxed in that state. For the Si vacancy, at the interface: the final single point at its highest point along [100] is magnetic, which lowers it by 0.33 eV in r²SCAN, and it wasn't relaxed in that state. For the Si vacancy, at the interface: its highest hop along [100] moves 4 atoms at once, by 7.3 Å in all, in a cell only 8.8 Å wide, so its barrier may depend on that width. r²SCAN gives CoSi moments here that are probably that functional's error, and which have moved its values at such interfaces by up to about 30%. So the other methods are the better guide.", "r²SCAN": 1.24, "PBEsol": 1.4, "RPBE": 1.22}, {"member": "coincidence interface of B20 CoSi(001) with Ti-terminated TiN(111)", "note": "For the Si vacancy, at the interface: in r²SCAN, the cell without the defect is magnetic, which may be an artefact. For the Si vacancy, at the interface: the final single point at its lowest form is magnetic, which lowers it by 0.36 eV in r²SCAN, and it wasn't relaxed in that state. For the Si vacancy, at the interface: the final single point at its highest point along [100] is magnetic, which lowers it by 0.47 eV in r²SCAN, and it wasn't relaxed in that state. r²SCAN gives CoSi moments here that are probably that functional's error, and which have moved its values at such interfaces by up to about 30%. So the other methods are the better guide.", "r²SCAN": 1.61, "PBEsol": 1.56, "RPBE": 1.39}, {"member": "coincidence interface of B20 CoSi(001) with TiN(001)", "note": "For the Si vacancy, at the interface: in r²SCAN, the cell without the defect is magnetic, which may be an artefact. For the Si vacancy, at the interface: the final single point at its lowest form is magnetic, which lowers it by 0.23 eV in r²SCAN, and it wasn't relaxed in that state. For the Si vacancy, at the interface: the final single point at its highest point along [100] is magnetic, which lowers it by 0.28 eV in r²SCAN, and it wasn't relaxed in that state. r²SCAN gives CoSi moments here that are probably that functional's error, and which have moved its values at such interfaces by up to about 30%. So the other methods are the better guide.", "r²SCAN": 1.58, "PBEsol": 1.39, "RPBE": 1.32}, {"member": "coincidence interface of B20 CoSi(001) with bcc Ta(110)", "note": "At the interface its lowest form is Co on Si and an empty site of Co, which in r²SCAN is 0.25 eV under the lowest listed one with no antisite. For the Si vacancy, at the interface: in r²SCAN, the cell without the defect is magnetic, which may be an artefact. For the Si vacancy, at the interface: the final single point at its lowest form is magnetic, which lowers it by 0.24 eV in r²SCAN, and it wasn't relaxed in that state. For the Si vacancy, at the interface: the final single point at its highest point along [100] is magnetic, which lowers it by 0.26 eV in r²SCAN, and it wasn't relaxed in that state. r²SCAN gives CoSi moments here that are probably that functional's error, and which have moved its values at such interfaces by up to about 30%. So the other methods are the better guide.", "r²SCAN": 1.94, "PBEsol": 1.98, "RPBE": 1.76}, {"member": "coincidence interface of B20 CoSi(001) with two sheets of graphene", "note": "At the interface its lowest form is Co on Si and an empty site of Co, which in r²SCAN+rVV10 is 0.04 eV under the lowest listed one with no antisite. For the Si vacancy, at the interface: in r²SCAN+rVV10, the cell without the defect is magnetic, which may be an artefact. For the Si vacancy, at the interface: it probably lies lower just beyond the searched zone, so it may not stay at the interface. For the Si vacancy, at the interface: the final single point at its lowest form is magnetic, which lowers it by 1.06 eV in r²SCAN+rVV10, and it wasn't relaxed in that state. For the Si vacancy, at the interface: in RPBE+D4, the program warns that its dispersion energy at its highest point along [100] may not compare with other structures'. For the Si vacancy, at the interface: the final single point at its highest point along [100] is magnetic, which lowers it by 0.89 eV in r²SCAN+rVV10, and it wasn't relaxed in that state. r²SCAN gives CoSi moments here that are probably that functional's error, and which have moved its values at such interfaces by up to about 30%. So the other methods are the better guide.", "r²SCAN+rVV10": 1.11, "rev-vdW-DF2": 0.93, "RPBE+D4": 1.14}], "agreement": {"margin": 0.05, "all methods": {"on_each_member's_sign": {"agree": 9, "disagree": 0}, "on_each_pair's_order": {"agree": 20, "disagree": 2, "too_close_to_tell": 6}}, "PBEsol against r²SCAN": {"on_each_member's_sign": {"agree": 8, "disagree": 0}, "on_each_pair's_order": {"agree": 23, "disagree": 1, "too_close_to_tell": 4}, "mean_difference": 0.0025, "mean_absolute_difference_as_percent_of_the_mean_size": 6.3, "mean_absolute_difference_in_changes_between_members_as_percent_of_their_mean_size": 47.7}, "RPBE against r²SCAN": {"on_each_member's_sign": {"agree": 8, "disagree": 0}, "on_each_pair's_order": {"agree": 22, "disagree": 1, "too_close_to_tell": 5}, "mean_difference": -0.211, "mean_absolute_difference_as_percent_of_the_mean_size": 13.0, "mean_absolute_difference_in_changes_between_members_as_percent_of_their_mean_size": 42.4}}}, {"quantity": "segregation energy of the lowest state, in eV (negative where it's bound)", "methods_and_checks": [{"for": ["coincidence interface of B20 CoSi(001) with N-terminated TiN(111)", "coincidence interface of B20 CoSi(001) with O-terminated α-quartz SiO2(0001)", "coincidence interface of B20 CoSi(001) with Ru(0001)", "coincidence interface of B20 CoSi(001) with Ta-terminated WC-type TaN(0001)", "coincidence interface of B20 CoSi(001) with Ti(0001)", "coincidence interface of B20 CoSi(001) with Ti-terminated TiN(111)", "coincidence interface of B20 CoSi(001) with TiN(001)", "coincidence interface of B20 CoSi(001) with bcc Ta(110)"], "about": "r²SCAN forms and saddles in the DFT code, from a learned potential's search, with the other methods as single points on those structures, scaled to their own lattices. They're at 0 K, with one defect in a small periodic cell. Each migration barrier counts from the lowest state in its own cell, so an interface that binds the mover can have a higher one than the crystal and still carry more. A migration barrier leaves out the cost of forming the defect. Antisites weren't sought beside a guest, while one of the host's own defects stands for any small group that was found with that atom less or more. Guests weren't tried inside the liner or cap. This sort missed its lab check, of activation energies along wires' interfaces. Differences between liners or caps were off by 0.39 eV, or 128% of their measured size. Real liners and caps are often amorphous, and ours are crystals. "}, {"for": ["coincidence interface of B20 CoSi(001) with two sheets of graphene"], "about": "r²SCAN+rVV10 forms and saddles in the DFT code, from a learned potential's search, with the other methods as single points on those structures, scaled to their own lattices. They're at 0 K, with one defect in a small periodic cell. Each migration barrier counts from the lowest state in its own cell, so an interface that binds the mover can have a higher one than the crystal and still carry more. A migration barrier leaves out the cost of forming the defect. Antisites weren't sought beside a guest, while one of the host's own defects stands for any small group that was found with that atom less or more. Guests weren't tried inside the liner or cap. This sort missed its lab check, of activation energies along wires' interfaces. Differences between liners or caps were off by 0.39 eV, or 128% of their measured size. Real liners and caps are often amorphous, and ours are crystals. "}], "members": [{"member": "coincidence interface of B20 CoSi(001) with N-terminated TiN(111)", "note": "At the interface its lowest form is Co on Si and an empty site of Co, which in r²SCAN is 0.06 eV under the lowest listed one with no antisite. For the Si vacancy, at the interface: in r²SCAN, the cell without the defect is magnetic, which may be an artefact. For the Si vacancy, at the interface: the final single point at its lowest form is magnetic, which lowers it by 0.97 eV in r²SCAN, and it wasn't relaxed in that state. For the Si vacancy, at the interface: the final single point at its highest point along [100] is magnetic, which lowers it by 0.83 eV in r²SCAN, and it wasn't relaxed in that state. For the Si vacancy, in the perfect crystal: the final single point at its lowest form is magnetic, which lowers it by 0.19 eV in r²SCAN, and it wasn't relaxed in that state. For the Si vacancy, in the perfect crystal: the final single point at its highest point in any direction is magnetic, which lowers it by 0.16 eV in r²SCAN, and it wasn't relaxed in that state. r²SCAN gives CoSi moments here that are probably that functional's error, and which have moved its values at such interfaces by up to about 30%. So the other methods are the better guide.", "r²SCAN": -1.14, "PBEsol": -1.22, "RPBE": -0.95}, {"member": "coincidence interface of B20 CoSi(001) with O-terminated α-quartz SiO2(0001)", "note": "At the interface its lowest form is Co on Si and an empty site of Co, which in r²SCAN is 0.16 eV under the lowest listed one with no antisite. For the Si vacancy, at the interface: in r²SCAN, PBEsol and RPBE, the cell without the defect is magnetic, which may be an artefact. For the Si vacancy, at the interface: the final single point at its lowest form is magnetic, which lowers it by 2.76 eV in r²SCAN, 0.08 eV in PBEsol and 0.34 eV in RPBE, and it wasn't relaxed in that state. For the Si vacancy, at the interface: the final single point at its highest point along [100] is magnetic, which lowers it by 2.52 eV in r²SCAN, 0.06 eV in PBEsol and 0.27 eV in RPBE, and it wasn't relaxed in that state. For the Si vacancy, in the perfect crystal: the final single point at its lowest form is magnetic, which lowers it by 0.19 eV in r²SCAN, and it wasn't relaxed in that state. For the Si vacancy, in the perfect crystal: the final single point at its highest point in any direction is magnetic, which lowers it by 0.16 eV in r²SCAN, and it wasn't relaxed in that state. r²SCAN gives CoSi moments here that are probably that functional's error, and which have moved its values at such interfaces by up to about 30%. So the other methods are the better guide. The clean interface already has Si on a site of the crystal's Co (0.2 Å from the plane) and Co on a site of the crystal's Si (1.7 Å from the plane). Sites here are named by their atoms in the clean cell. So a guest or vacancy in such an atom's place is really on the other sublattice, and its binding includes that antisite's removal, while the other element in its place restores the crystal's order.", "r²SCAN": -1.36, "PBEsol": -1.5, "RPBE": -1.33}, {"member": "coincidence interface of B20 CoSi(001) with Ru(0001)", "note": "At the interface its lowest form is Co on Si and an empty site of Co, which in r²SCAN is 0.41 eV under the lowest listed one with no antisite. For the Si vacancy, at the interface: in r²SCAN, the cell without the defect is magnetic, which may be an artefact. For the Si vacancy, at the interface: the final single point at its lowest form is magnetic, which lowers it by 0.67 eV in r²SCAN and 0.06 eV in RPBE, and it wasn't relaxed in that state. For the Si vacancy, at the interface: the final single point at its highest point along [100] is magnetic, which lowers it by 0.51 eV in r²SCAN, and it wasn't relaxed in that state. For the Si vacancy, in the perfect crystal: the final single point at its lowest form is magnetic, which lowers it by 0.19 eV in r²SCAN, and it wasn't relaxed in that state. For the Si vacancy, in the perfect crystal: the final single point at its highest point in any direction is magnetic, which lowers it by 0.16 eV in r²SCAN, and it wasn't relaxed in that state. r²SCAN gives CoSi moments here that are probably that functional's error, and which have moved its values at such interfaces by up to about 30%. So the other methods are the better guide.", "r²SCAN": -0.9, "PBEsol": -0.86, "RPBE": -0.7}, {"member": "coincidence interface of B20 CoSi(001) with Ta-terminated WC-type TaN(0001)", "note": "For the Si vacancy, at the interface: in r²SCAN, the cell without the defect is magnetic, which may be an artefact. For the Si vacancy, at the interface: the final single point at its lowest form is magnetic, which lowers it by 0.44 eV in r²SCAN, and it wasn't relaxed in that state. For the Si vacancy, at the interface: the final single point at its highest point along [100] is magnetic, which lowers it by 0.54 eV in r²SCAN, and it wasn't relaxed in that state. For the Si vacancy, in the perfect crystal: the final single point at its lowest form is magnetic, which lowers it by 0.19 eV in r²SCAN, and it wasn't relaxed in that state. For the Si vacancy, in the perfect crystal: the final single point at its highest point in any direction is magnetic, which lowers it by 0.16 eV in r²SCAN, and it wasn't relaxed in that state. r²SCAN gives CoSi moments here that are probably that functional's error, and which have moved its values at such interfaces by up to about 30%. So the other methods are the better guide.", "r²SCAN": -1.53, "PBEsol": -1.69, "RPBE": -1.42}, {"member": "coincidence interface of B20 CoSi(001) with Ti(0001)", "note": "At the interface its lowest form is Co on Si and an empty site of Co, which in r²SCAN is 0.01 eV under the lowest listed one with no antisite. For the Si vacancy, at the interface: the host can rebuild around it into a structure that is 0.91 eV lower in r²SCAN, at the relaxations' settings. That was set aside, so its forms here are only metastable, and a route through rebuilt ones might have a lower top. For the Si vacancy, at the interface: in r²SCAN, the cell without the defect is magnetic, which may be an artefact. For the Si vacancy, at the interface: the final single point at its lowest form is magnetic, which lowers it by 0.27 eV in r²SCAN, and it wasn't relaxed in that state. For the Si vacancy, at the interface: the final single point at its highest point along [100] is magnetic, which lowers it by 0.33 eV in r²SCAN, and it wasn't relaxed in that state. For the Si vacancy, at the interface: its highest hop along [100] moves 4 atoms at once, by 7.3 Å in all, in a cell only 8.8 Å wide, so its barrier may depend on that width. For the Si vacancy, in the perfect crystal: the final single point at its lowest form is magnetic, which lowers it by 0.19 eV in r²SCAN, and it wasn't relaxed in that state. For the Si vacancy, in the perfect crystal: the final single point at its highest point in any direction is magnetic, which lowers it by 0.16 eV in r²SCAN, and it wasn't relaxed in that state. r²SCAN gives CoSi moments here that are probably that functional's error, and which have moved its values at such interfaces by up to about 30%. So the other methods are the better guide.", "r²SCAN": -0.56, "PBEsol": -0.91, "RPBE": -0.67}, {"member": "coincidence interface of B20 CoSi(001) with Ti-terminated TiN(111)", "note": "For the Si vacancy, at the interface: in r²SCAN, the cell without the defect is magnetic, which may be an artefact. For the Si vacancy, at the interface: the final single point at its lowest form is magnetic, which lowers it by 0.36 eV in r²SCAN, and it wasn't relaxed in that state. For the Si vacancy, at the interface: the final single point at its highest point along [100] is magnetic, which lowers it by 0.47 eV in r²SCAN, and it wasn't relaxed in that state. For the Si vacancy, in the perfect crystal: the final single point at its lowest form is magnetic, which lowers it by 0.19 eV in r²SCAN, and it wasn't relaxed in that state. For the Si vacancy, in the perfect crystal: the final single point at its highest point in any direction is magnetic, which lowers it by 0.16 eV in r²SCAN, and it wasn't relaxed in that state. r²SCAN gives CoSi moments here that are probably that functional's error, and which have moved its values at such interfaces by up to about 30%. So the other methods are the better guide.", "r²SCAN": -0.91, "PBEsol": -1.05, "RPBE": -0.8}, {"member": "coincidence interface of B20 CoSi(001) with TiN(001)", "note": "For the Si vacancy, at the interface: in r²SCAN, the cell without the defect is magnetic, which may be an artefact. For the Si vacancy, at the interface: the final single point at its lowest form is magnetic, which lowers it by 0.23 eV in r²SCAN, and it wasn't relaxed in that state. For the Si vacancy, at the interface: the final single point at its highest point along [100] is magnetic, which lowers it by 0.28 eV in r²SCAN, and it wasn't relaxed in that state. For the Si vacancy, in the perfect crystal: the final single point at its lowest form is magnetic, which lowers it by 0.19 eV in r²SCAN, and it wasn't relaxed in that state. For the Si vacancy, in the perfect crystal: the final single point at its highest point in any direction is magnetic, which lowers it by 0.16 eV in r²SCAN, and it wasn't relaxed in that state. r²SCAN gives CoSi moments here that are probably that functional's error, and which have moved its values at such interfaces by up to about 30%. So the other methods are the better guide.", "r²SCAN": -1.17, "PBEsol": -1.44, "RPBE": -1.07}, {"member": "coincidence interface of B20 CoSi(001) with bcc Ta(110)", "note": "At the interface its lowest form is Co on Si and an empty site of Co, which in r²SCAN is 0.25 eV under the lowest listed one with no antisite. For the Si vacancy, at the interface: in r²SCAN, the cell without the defect is magnetic, which may be an artefact. For the Si vacancy, at the interface: the final single point at its lowest form is magnetic, which lowers it by 0.24 eV in r²SCAN, and it wasn't relaxed in that state. For the Si vacancy, at the interface: the final single point at its highest point along [100] is magnetic, which lowers it by 0.26 eV in r²SCAN, and it wasn't relaxed in that state. For the Si vacancy, in the perfect crystal: the final single point at its lowest form is magnetic, which lowers it by 0.19 eV in r²SCAN, and it wasn't relaxed in that state. For the Si vacancy, in the perfect crystal: the final single point at its highest point in any direction is magnetic, which lowers it by 0.16 eV in r²SCAN, and it wasn't relaxed in that state. r²SCAN gives CoSi moments here that are probably that functional's error, and which have moved its values at such interfaces by up to about 30%. So the other methods are the better guide.", "r²SCAN": -1.35, "PBEsol": -1.53, "RPBE": -1.23}, {"member": "coincidence interface of B20 CoSi(001) with two sheets of graphene", "note": "At the interface its lowest form is Co on Si and an empty site of Co, which in r²SCAN+rVV10 is 0.04 eV under the lowest listed one with no antisite. For the Si vacancy, at the interface: in r²SCAN+rVV10, the cell without the defect is magnetic, which may be an artefact. For the Si vacancy, at the interface: it probably lies lower just beyond the searched zone, so it may not stay at the interface. For the Si vacancy, at the interface: the final single point at its lowest form is magnetic, which lowers it by 1.06 eV in r²SCAN+rVV10, and it wasn't relaxed in that state. For the Si vacancy, at the interface: in RPBE+D4, the program warns that its dispersion energy at its highest point along [100] may not compare with other structures'. For the Si vacancy, at the interface: the final single point at its highest point along [100] is magnetic, which lowers it by 0.89 eV in r²SCAN+rVV10, and it wasn't relaxed in that state. For the Si vacancy, in the perfect crystal: the final single point at its lowest form is magnetic, which lowers it by 0.18 eV in r²SCAN+rVV10, and it wasn't relaxed in that state. For the Si vacancy, in the perfect crystal: the final single point at its highest point in any direction is magnetic, which lowers it by 0.15 eV in r²SCAN+rVV10, and it wasn't relaxed in that state. r²SCAN gives CoSi moments here that are probably that functional's error, and which have moved its values at such interfaces by up to about 30%. So the other methods are the better guide.", "r²SCAN+rVV10": -0.26, "rev-vdW-DF2": -0.31, "RPBE+D4": -0.78}], "agreement": {"margin": 0.05, "all methods": {"on_each_member's_sign": {"agree": 9, "disagree": 0}, "on_each_pair's_order": {"agree": 24, "disagree": 0, "too_close_to_tell": 4}}, "PBEsol against r²SCAN": {"on_each_member's_sign": {"agree": 8, "disagree": 0}, "on_each_pair's_order": {"agree": 24, "disagree": 0, "too_close_to_tell": 4}, "mean_difference": -0.16, "mean_absolute_difference_as_percent_of_the_mean_size": 15.2, "mean_absolute_difference_in_changes_between_members_as_percent_of_their_mean_size": 36.6}, "RPBE against r²SCAN": {"on_each_member's_sign": {"agree": 8, "disagree": 0}, "on_each_pair's_order": {"agree": 24, "disagree": 0, "too_close_to_tell": 4}, "mean_difference": 0.0938, "mean_absolute_difference_as_percent_of_the_mean_size": 10.9, "mean_absolute_difference_in_changes_between_members_as_percent_of_their_mean_size": 29.0}}}, {"quantity": "migration barrier in the easiest direction less the perfect crystal's, in eV", "methods_and_checks": [{"for": ["coincidence interface of B20 CoSi(001) with N-terminated TiN(111)", "coincidence interface of B20 CoSi(001) with O-terminated α-quartz SiO2(0001)", "coincidence interface of B20 CoSi(001) with Ru(0001)", "coincidence interface of B20 CoSi(001) with Ta-terminated WC-type TaN(0001)", "coincidence interface of B20 CoSi(001) with Ti(0001)", "coincidence interface of B20 CoSi(001) with Ti-terminated TiN(111)", "coincidence interface of B20 CoSi(001) with TiN(001)", "coincidence interface of B20 CoSi(001) with bcc Ta(110)"], "about": "r²SCAN forms and saddles in the DFT code, from a learned potential's search, with the other methods as single points on those structures, scaled to their own lattices. They're at 0 K, with one defect in a small periodic cell. Each migration barrier counts from the lowest state in its own cell, so an interface that binds the mover can have a higher one than the crystal and still carry more. A migration barrier leaves out the cost of forming the defect. Antisites weren't sought beside a guest, while one of the host's own defects stands for any small group that was found with that atom less or more. Guests weren't tried inside the liner or cap. This sort missed its lab check, of activation energies along wires' interfaces. Differences between liners or caps were off by 0.39 eV, or 128% of their measured size. Real liners and caps are often amorphous, and ours are crystals."}, {"for": ["coincidence interface of B20 CoSi(001) with two sheets of graphene"], "about": "r²SCAN+rVV10 forms and saddles in the DFT code, from a learned potential's search, with the other methods as single points on those structures, scaled to their own lattices. They're at 0 K, with one defect in a small periodic cell. Each migration barrier counts from the lowest state in its own cell, so an interface that binds the mover can have a higher one than the crystal and still carry more. A migration barrier leaves out the cost of forming the defect. Antisites weren't sought beside a guest, while one of the host's own defects stands for any small group that was found with that atom less or more. Guests weren't tried inside the liner or cap. This sort missed its lab check, of activation energies along wires' interfaces. Differences between liners or caps were off by 0.39 eV, or 128% of their measured size. Real liners and caps are often amorphous, and ours are crystals."}], "members": [{"member": "coincidence interface of B20 CoSi(001) with N-terminated TiN(111)", "note": "At the interface its lowest form is Co on Si and an empty site of Co, which in r²SCAN is 0.06 eV under the lowest listed one with no antisite. For the Si vacancy, at the interface: in r²SCAN, the cell without the defect is magnetic, which may be an artefact. For the Si vacancy, at the interface: the final single point at its lowest form is magnetic, which lowers it by 0.97 eV in r²SCAN, and it wasn't relaxed in that state. For the Si vacancy, at the interface: the final single point at its highest point along [100] is magnetic, which lowers it by 0.83 eV in r²SCAN, and it wasn't relaxed in that state. For the Si vacancy, in the perfect crystal: the final single point at its lowest form is magnetic, which lowers it by 0.19 eV in r²SCAN, and it wasn't relaxed in that state. For the Si vacancy, in the perfect crystal: the final single point at its highest point in any direction is magnetic, which lowers it by 0.16 eV in r²SCAN, and it wasn't relaxed in that state. r²SCAN gives CoSi moments here that are probably that functional's error, and which have moved its values at such interfaces by up to about 30%. So the other methods are the better guide.", "r²SCAN": 0.25, "PBEsol": 0.31, "RPBE": 0.16}, {"member": "coincidence interface of B20 CoSi(001) with O-terminated α-quartz SiO2(0001)", "note": "At the interface its lowest form is Co on Si and an empty site of Co, which in r²SCAN is 0.16 eV under the lowest listed one with no antisite. For the Si vacancy, at the interface: in r²SCAN, PBEsol and RPBE, the cell without the defect is magnetic, which may be an artefact. For the Si vacancy, at the interface: the final single point at its lowest form is magnetic, which lowers it by 2.76 eV in r²SCAN, 0.08 eV in PBEsol and 0.34 eV in RPBE, and it wasn't relaxed in that state. For the Si vacancy, at the interface: the final single point at its highest point along [100] is magnetic, which lowers it by 2.52 eV in r²SCAN, 0.06 eV in PBEsol and 0.27 eV in RPBE, and it wasn't relaxed in that state. For the Si vacancy, in the perfect crystal: the final single point at its lowest form is magnetic, which lowers it by 0.19 eV in r²SCAN, and it wasn't relaxed in that state. For the Si vacancy, in the perfect crystal: the final single point at its highest point in any direction is magnetic, which lowers it by 0.16 eV in r²SCAN, and it wasn't relaxed in that state. r²SCAN gives CoSi moments here that are probably that functional's error, and which have moved its values at such interfaces by up to about 30%. So the other methods are the better guide. The clean interface already has Si on a site of the crystal's Co (0.2 Å from the plane) and Co on a site of the crystal's Si (1.7 Å from the plane). Sites here are named by their atoms in the clean cell. So a guest or vacancy in such an atom's place is really on the other sublattice, and its binding includes that antisite's removal, while the other element in its place restores the crystal's order.", "r²SCAN": 0.72, "PBEsol": 0.62, "RPBE": 0.42}, {"member": "coincidence interface of B20 CoSi(001) with Ru(0001)", "note": "At the interface its lowest form is Co on Si and an empty site of Co, which in r²SCAN is 0.41 eV under the lowest listed one with no antisite. For the Si vacancy, at the interface: in r²SCAN, the cell without the defect is magnetic, which may be an artefact. For the Si vacancy, at the interface: the final single point at its lowest form is magnetic, which lowers it by 0.67 eV in r²SCAN and 0.06 eV in RPBE, and it wasn't relaxed in that state. For the Si vacancy, at the interface: the final single point at its highest point along [100] is magnetic, which lowers it by 0.51 eV in r²SCAN, and it wasn't relaxed in that state. For the Si vacancy, in the perfect crystal: the final single point at its lowest form is magnetic, which lowers it by 0.19 eV in r²SCAN, and it wasn't relaxed in that state. For the Si vacancy, in the perfect crystal: the final single point at its highest point in any direction is magnetic, which lowers it by 0.16 eV in r²SCAN, and it wasn't relaxed in that state. r²SCAN gives CoSi moments here that are probably that functional's error, and which have moved its values at such interfaces by up to about 30%. So the other methods are the better guide.", "r²SCAN": 0.45, "PBEsol": 0.47, "RPBE": 0.38}, {"member": "coincidence interface of B20 CoSi(001) with Ta-terminated WC-type TaN(0001)", "note": "For the Si vacancy, at the interface: in r²SCAN, the cell without the defect is magnetic, which may be an artefact. For the Si vacancy, at the interface: the final single point at its lowest form is magnetic, which lowers it by 0.44 eV in r²SCAN, and it wasn't relaxed in that state. For the Si vacancy, at the interface: the final single point at its highest point along [100] is magnetic, which lowers it by 0.54 eV in r²SCAN, and it wasn't relaxed in that state. For the Si vacancy, in the perfect crystal: the final single point at its lowest form is magnetic, which lowers it by 0.19 eV in r²SCAN, and it wasn't relaxed in that state. For the Si vacancy, in the perfect crystal: the final single point at its highest point in any direction is magnetic, which lowers it by 0.16 eV in r²SCAN, and it wasn't relaxed in that state. r²SCAN gives CoSi moments here that are probably that functional's error, and which have moved its values at such interfaces by up to about 30%. So the other methods are the better guide.", "r²SCAN": 0.95, "PBEsol": 1.18, "RPBE": 1.0}, {"member": "coincidence interface of B20 CoSi(001) with Ti(0001)", "note": "At the interface its lowest form is Co on Si and an empty site of Co, which in r²SCAN is 0.01 eV under the lowest listed one with no antisite. For the Si vacancy, at the interface: the host can rebuild around it into a structure that is 0.91 eV lower in r²SCAN, at the relaxations' settings. That was set aside, so its forms here are only metastable, and a route through rebuilt ones might have a lower top. For the Si vacancy, at the interface: in r²SCAN, the cell without the defect is magnetic, which may be an artefact. For the Si vacancy, at the interface: the final single point at its lowest form is magnetic, which lowers it by 0.27 eV in r²SCAN, and it wasn't relaxed in that state. For the Si vacancy, at the interface: the final single point at its highest point along [100] is magnetic, which lowers it by 0.33 eV in r²SCAN, and it wasn't relaxed in that state. For the Si vacancy, at the interface: its highest hop along [100] moves 4 atoms at once, by 7.3 Å in all, in a cell only 8.8 Å wide, so its barrier may depend on that width. For the Si vacancy, in the perfect crystal: the final single point at its lowest form is magnetic, which lowers it by 0.19 eV in r²SCAN, and it wasn't relaxed in that state. For the Si vacancy, in the perfect crystal: the final single point at its highest point in any direction is magnetic, which lowers it by 0.16 eV in r²SCAN, and it wasn't relaxed in that state. r²SCAN gives CoSi moments here that are probably that functional's error, and which have moved its values at such interfaces by up to about 30%. So the other methods are the better guide.", "r²SCAN": 0.17, "PBEsol": 0.37, "RPBE": 0.3}, {"member": "coincidence interface of B20 CoSi(001) with Ti-terminated TiN(111)", "note": "For the Si vacancy, at the interface: in r²SCAN, the cell without the defect is magnetic, which may be an artefact. For the Si vacancy, at the interface: the final single point at its lowest form is magnetic, which lowers it by 0.36 eV in r²SCAN, and it wasn't relaxed in that state. For the Si vacancy, at the interface: the final single point at its highest point along [100] is magnetic, which lowers it by 0.47 eV in r²SCAN, and it wasn't relaxed in that state. For the Si vacancy, in the perfect crystal: the final single point at its lowest form is magnetic, which lowers it by 0.19 eV in r²SCAN, and it wasn't relaxed in that state. For the Si vacancy, in the perfect crystal: the final single point at its highest point in any direction is magnetic, which lowers it by 0.16 eV in r²SCAN, and it wasn't relaxed in that state. r²SCAN gives CoSi moments here that are probably that functional's error, and which have moved its values at such interfaces by up to about 30%. So the other methods are the better guide.", "r²SCAN": 0.53, "PBEsol": 0.52, "RPBE": 0.47}, {"member": "coincidence interface of B20 CoSi(001) with TiN(001)", "note": "For the Si vacancy, at the interface: in r²SCAN, the cell without the defect is magnetic, which may be an artefact. For the Si vacancy, at the interface: the final single point at its lowest form is magnetic, which lowers it by 0.23 eV in r²SCAN, and it wasn't relaxed in that state. For the Si vacancy, at the interface: the final single point at its highest point along [100] is magnetic, which lowers it by 0.28 eV in r²SCAN, and it wasn't relaxed in that state. For the Si vacancy, in the perfect crystal: the final single point at its lowest form is magnetic, which lowers it by 0.19 eV in r²SCAN, and it wasn't relaxed in that state. For the Si vacancy, in the perfect crystal: the final single point at its highest point in any direction is magnetic, which lowers it by 0.16 eV in r²SCAN, and it wasn't relaxed in that state. r²SCAN gives CoSi moments here that are probably that functional's error, and which have moved its values at such interfaces by up to about 30%. So the other methods are the better guide.", "r²SCAN": 0.5, "PBEsol": 0.36, "RPBE": 0.4}, {"member": "coincidence interface of B20 CoSi(001) with bcc Ta(110)", "note": "At the interface its lowest form is Co on Si and an empty site of Co, which in r²SCAN is 0.25 eV under the lowest listed one with no antisite. For the Si vacancy, at the interface: in r²SCAN, the cell without the defect is magnetic, which may be an artefact. For the Si vacancy, at the interface: the final single point at its lowest form is magnetic, which lowers it by 0.24 eV in r²SCAN, and it wasn't relaxed in that state. For the Si vacancy, at the interface: the final single point at its highest point along [100] is magnetic, which lowers it by 0.26 eV in r²SCAN, and it wasn't relaxed in that state. For the Si vacancy, in the perfect crystal: the final single point at its lowest form is magnetic, which lowers it by 0.19 eV in r²SCAN, and it wasn't relaxed in that state. For the Si vacancy, in the perfect crystal: the final single point at its highest point in any direction is magnetic, which lowers it by 0.16 eV in r²SCAN, and it wasn't relaxed in that state. r²SCAN gives CoSi moments here that are probably that functional's error, and which have moved its values at such interfaces by up to about 30%. So the other methods are the better guide.", "r²SCAN": 0.86, "PBEsol": 0.95, "RPBE": 0.85}, {"member": "coincidence interface of B20 CoSi(001) with two sheets of graphene", "note": "At the interface its lowest form is Co on Si and an empty site of Co, which in r²SCAN+rVV10 is 0.04 eV under the lowest listed one with no antisite. For the Si vacancy, at the interface: in r²SCAN+rVV10, the cell without the defect is magnetic, which may be an artefact. For the Si vacancy, at the interface: it probably lies lower just beyond the searched zone, so it may not stay at the interface. For the Si vacancy, at the interface: the final single point at its lowest form is magnetic, which lowers it by 1.06 eV in r²SCAN+rVV10, and it wasn't relaxed in that state. For the Si vacancy, at the interface: in RPBE+D4, the program warns that its dispersion energy at its highest point along [100] may not compare with other structures'. For the Si vacancy, at the interface: the final single point at its highest point along [100] is magnetic, which lowers it by 0.89 eV in r²SCAN+rVV10, and it wasn't relaxed in that state. For the Si vacancy, in the perfect crystal: the final single point at its lowest form is magnetic, which lowers it by 0.18 eV in r²SCAN+rVV10, and it wasn't relaxed in that state. For the Si vacancy, in the perfect crystal: the final single point at its highest point in any direction is magnetic, which lowers it by 0.15 eV in r²SCAN+rVV10, and it wasn't relaxed in that state. r²SCAN gives CoSi moments here that are probably that functional's error, and which have moved its values at such interfaces by up to about 30%. So the other methods are the better guide.", "r²SCAN+rVV10": 0.0, "rev-vdW-DF2": 0.05, "RPBE+D4": -0.02}], "agreement": {"margin": 0.05, "all methods": {"on_each_member's_sign": {"agree": 8, "disagree": 0, "too_close_to_tell": 1}, "on_each_pair's_order": {"agree": 19, "disagree": 1, "too_close_to_tell": 8}}, "PBEsol against r²SCAN": {"on_each_member's_sign": {"agree": 8, "disagree": 0}, "on_each_pair's_order": {"agree": 22, "disagree": 1, "too_close_to_tell": 5}, "mean_difference": 0.0437, "mean_absolute_difference_as_percent_of_the_mean_size": 19.2, "mean_absolute_difference_in_changes_between_members_as_percent_of_their_mean_size": 47.4}, "RPBE against r²SCAN": {"on_each_member's_sign": {"agree": 8, "disagree": 0}, "on_each_pair's_order": {"agree": 22, "disagree": 1, "too_close_to_tell": 5}, "mean_difference": -0.0563, "mean_absolute_difference_as_percent_of_the_mean_size": 18.3, "mean_absolute_difference_in_changes_between_members_as_percent_of_their_mean_size": 42.9}}}, {"quantity": "activation energy of that mover's dilute flux in the easiest direction less the perfect crystal's, in eV (with the segregation energy counted)", "methods_and_checks": [{"for": ["coincidence interface of B20 CoSi(001) with N-terminated TiN(111)", "coincidence interface of B20 CoSi(001) with O-terminated α-quartz SiO2(0001)", "coincidence interface of B20 CoSi(001) with Ru(0001)", "coincidence interface of B20 CoSi(001) with Ta-terminated WC-type TaN(0001)", "coincidence interface of B20 CoSi(001) with Ti(0001)", "coincidence interface of B20 CoSi(001) with Ti-terminated TiN(111)", "coincidence interface of B20 CoSi(001) with TiN(001)", "coincidence interface of B20 CoSi(001) with bcc Ta(110)"], "about": "r²SCAN forms and saddles in the DFT code, from a learned potential's search, with the other methods as single points on those structures, scaled to their own lattices. They're at 0 K, with one defect in a small periodic cell. Each migration barrier counts from the lowest state in its own cell, so an interface that binds the mover can have a higher one than the crystal and still carry more. A migration barrier leaves out the cost of forming the defect. Antisites weren't sought beside a guest, while one of the host's own defects stands for any small group that was found with that atom less or more. Guests weren't tried inside the liner or cap. This sort missed its lab check, of activation energies along wires' interfaces. Differences between liners or caps were off by 0.39 eV, or 128% of their measured size. Real liners and caps are often amorphous, and ours are crystals. "}, {"for": ["coincidence interface of B20 CoSi(001) with two sheets of graphene"], "about": "r²SCAN+rVV10 forms and saddles in the DFT code, from a learned potential's search, with the other methods as single points on those structures, scaled to their own lattices. They're at 0 K, with one defect in a small periodic cell. Each migration barrier counts from the lowest state in its own cell, so an interface that binds the mover can have a higher one than the crystal and still carry more. A migration barrier leaves out the cost of forming the defect. Antisites weren't sought beside a guest, while one of the host's own defects stands for any small group that was found with that atom less or more. Guests weren't tried inside the liner or cap. This sort missed its lab check, of activation energies along wires' interfaces. Differences between liners or caps were off by 0.39 eV, or 128% of their measured size. Real liners and caps are often amorphous, and ours are crystals. "}], "members": [{"member": "coincidence interface of B20 CoSi(001) with N-terminated TiN(111)", "note": "At the interface its lowest form is Co on Si and an empty site of Co, which in r²SCAN is 0.06 eV under the lowest listed one with no antisite. For the Si vacancy, at the interface: in r²SCAN, the cell without the defect is magnetic, which may be an artefact. For the Si vacancy, at the interface: the final single point at its lowest form is magnetic, which lowers it by 0.97 eV in r²SCAN, and it wasn't relaxed in that state. For the Si vacancy, at the interface: the final single point at its highest point along [100] is magnetic, which lowers it by 0.83 eV in r²SCAN, and it wasn't relaxed in that state. For the Si vacancy, in the perfect crystal: the final single point at its lowest form is magnetic, which lowers it by 0.19 eV in r²SCAN, and it wasn't relaxed in that state. For the Si vacancy, in the perfect crystal: the final single point at its highest point in any direction is magnetic, which lowers it by 0.16 eV in r²SCAN, and it wasn't relaxed in that state. r²SCAN gives CoSi moments here that are probably that functional's error, and which have moved its values at such interfaces by up to about 30%. So the other methods are the better guide.", "r²SCAN": -0.89, "PBEsol": -0.91, "RPBE": -0.79}, {"member": "coincidence interface of B20 CoSi(001) with O-terminated α-quartz SiO2(0001)", "note": "At the interface its lowest form is Co on Si and an empty site of Co, which in r²SCAN is 0.16 eV under the lowest listed one with no antisite. For the Si vacancy, at the interface: in r²SCAN, PBEsol and RPBE, the cell without the defect is magnetic, which may be an artefact. For the Si vacancy, at the interface: the final single point at its lowest form is magnetic, which lowers it by 2.76 eV in r²SCAN, 0.08 eV in PBEsol and 0.34 eV in RPBE, and it wasn't relaxed in that state. For the Si vacancy, at the interface: the final single point at its highest point along [100] is magnetic, which lowers it by 2.52 eV in r²SCAN, 0.06 eV in PBEsol and 0.27 eV in RPBE, and it wasn't relaxed in that state. For the Si vacancy, in the perfect crystal: the final single point at its lowest form is magnetic, which lowers it by 0.19 eV in r²SCAN, and it wasn't relaxed in that state. For the Si vacancy, in the perfect crystal: the final single point at its highest point in any direction is magnetic, which lowers it by 0.16 eV in r²SCAN, and it wasn't relaxed in that state. r²SCAN gives CoSi moments here that are probably that functional's error, and which have moved its values at such interfaces by up to about 30%. So the other methods are the better guide. The clean interface already has Si on a site of the crystal's Co (0.2 Å from the plane) and Co on a site of the crystal's Si (1.7 Å from the plane). Sites here are named by their atoms in the clean cell. So a guest or vacancy in such an atom's place is really on the other sublattice, and its binding includes that antisite's removal, while the other element in its place restores the crystal's order.", "r²SCAN": -0.64, "PBEsol": -0.87, "RPBE": -0.91}, {"member": "coincidence interface of B20 CoSi(001) with Ru(0001)", "note": "At the interface its lowest form is Co on Si and an empty site of Co, which in r²SCAN is 0.41 eV under the lowest listed one with no antisite. For the Si vacancy, at the interface: in r²SCAN, the cell without the defect is magnetic, which may be an artefact. For the Si vacancy, at the interface: the final single point at its lowest form is magnetic, which lowers it by 0.67 eV in r²SCAN and 0.06 eV in RPBE, and it wasn't relaxed in that state. For the Si vacancy, at the interface: the final single point at its highest point along [100] is magnetic, which lowers it by 0.51 eV in r²SCAN, and it wasn't relaxed in that state. For the Si vacancy, in the perfect crystal: the final single point at its lowest form is magnetic, which lowers it by 0.19 eV in r²SCAN, and it wasn't relaxed in that state. For the Si vacancy, in the perfect crystal: the final single point at its highest point in any direction is magnetic, which lowers it by 0.16 eV in r²SCAN, and it wasn't relaxed in that state. r²SCAN gives CoSi moments here that are probably that functional's error, and which have moved its values at such interfaces by up to about 30%. So the other methods are the better guide.", "r²SCAN": -0.46, "PBEsol": -0.39, "RPBE": -0.32}, {"member": "coincidence interface of B20 CoSi(001) with Ta-terminated WC-type TaN(0001)", "note": "For the Si vacancy, at the interface: in r²SCAN, the cell without the defect is magnetic, which may be an artefact. For the Si vacancy, at the interface: the final single point at its lowest form is magnetic, which lowers it by 0.44 eV in r²SCAN, and it wasn't relaxed in that state. For the Si vacancy, at the interface: the final single point at its highest point along [100] is magnetic, which lowers it by 0.54 eV in r²SCAN, and it wasn't relaxed in that state. For the Si vacancy, in the perfect crystal: the final single point at its lowest form is magnetic, which lowers it by 0.19 eV in r²SCAN, and it wasn't relaxed in that state. For the Si vacancy, in the perfect crystal: the final single point at its highest point in any direction is magnetic, which lowers it by 0.16 eV in r²SCAN, and it wasn't relaxed in that state. r²SCAN gives CoSi moments here that are probably that functional's error, and which have moved its values at such interfaces by up to about 30%. So the other methods are the better guide.", "r²SCAN": -0.58, "PBEsol": -0.51, "RPBE": -0.42}, {"member": "coincidence interface of B20 CoSi(001) with Ti(0001)", "note": "At the interface its lowest form is Co on Si and an empty site of Co, which in r²SCAN is 0.01 eV under the lowest listed one with no antisite. For the Si vacancy, at the interface: the host can rebuild around it into a structure that is 0.91 eV lower in r²SCAN, at the relaxations' settings. That was set aside, so its forms here are only metastable, and a route through rebuilt ones might have a lower top. For the Si vacancy, at the interface: in r²SCAN, the cell without the defect is magnetic, which may be an artefact. For the Si vacancy, at the interface: the final single point at its lowest form is magnetic, which lowers it by 0.27 eV in r²SCAN, and it wasn't relaxed in that state. For the Si vacancy, at the interface: the final single point at its highest point along [100] is magnetic, which lowers it by 0.33 eV in r²SCAN, and it wasn't relaxed in that state. For the Si vacancy, at the interface: its highest hop along [100] moves 4 atoms at once, by 7.3 Å in all, in a cell only 8.8 Å wide, so its barrier may depend on that width. For the Si vacancy, in the perfect crystal: the final single point at its lowest form is magnetic, which lowers it by 0.19 eV in r²SCAN, and it wasn't relaxed in that state. For the Si vacancy, in the perfect crystal: the final single point at its highest point in any direction is magnetic, which lowers it by 0.16 eV in r²SCAN, and it wasn't relaxed in that state. r²SCAN gives CoSi moments here that are probably that functional's error, and which have moved its values at such interfaces by up to about 30%. So the other methods are the better guide.", "r²SCAN": -0.39, "PBEsol": -0.54, "RPBE": -0.36}, {"member": "coincidence interface of B20 CoSi(001) with Ti-terminated TiN(111)", "note": "For the Si vacancy, at the interface: in r²SCAN, the cell without the defect is magnetic, which may be an artefact. For the Si vacancy, at the interface: the final single point at its lowest form is magnetic, which lowers it by 0.36 eV in r²SCAN, and it wasn't relaxed in that state. For the Si vacancy, at the interface: the final single point at its highest point along [100] is magnetic, which lowers it by 0.47 eV in r²SCAN, and it wasn't relaxed in that state. For the Si vacancy, in the perfect crystal: the final single point at its lowest form is magnetic, which lowers it by 0.19 eV in r²SCAN, and it wasn't relaxed in that state. For the Si vacancy, in the perfect crystal: the final single point at its highest point in any direction is magnetic, which lowers it by 0.16 eV in r²SCAN, and it wasn't relaxed in that state. r²SCAN gives CoSi moments here that are probably that functional's error, and which have moved its values at such interfaces by up to about 30%. So the other methods are the better guide.", "r²SCAN": -0.38, "PBEsol": -0.53, "RPBE": -0.33}, {"member": "coincidence interface of B20 CoSi(001) with TiN(001)", "note": "For the Si vacancy, at the interface: in r²SCAN, the cell without the defect is magnetic, which may be an artefact. For the Si vacancy, at the interface: the final single point at its lowest form is magnetic, which lowers it by 0.23 eV in r²SCAN, and it wasn't relaxed in that state. For the Si vacancy, at the interface: the final single point at its highest point along [100] is magnetic, which lowers it by 0.28 eV in r²SCAN, and it wasn't relaxed in that state. For the Si vacancy, in the perfect crystal: the final single point at its lowest form is magnetic, which lowers it by 0.19 eV in r²SCAN, and it wasn't relaxed in that state. For the Si vacancy, in the perfect crystal: the final single point at its highest point in any direction is magnetic, which lowers it by 0.16 eV in r²SCAN, and it wasn't relaxed in that state. r²SCAN gives CoSi moments here that are probably that functional's error, and which have moved its values at such interfaces by up to about 30%. So the other methods are the better guide.", "r²SCAN": -0.66, "PBEsol": -1.08, "RPBE": -0.67}, {"member": "coincidence interface of B20 CoSi(001) with bcc Ta(110)", "note": "At the interface its lowest form is Co on Si and an empty site of Co, which in r²SCAN is 0.25 eV under the lowest listed one with no antisite. For the Si vacancy, at the interface: in r²SCAN, the cell without the defect is magnetic, which may be an artefact. For the Si vacancy, at the interface: the final single point at its lowest form is magnetic, which lowers it by 0.24 eV in r²SCAN, and it wasn't relaxed in that state. For the Si vacancy, at the interface: the final single point at its highest point along [100] is magnetic, which lowers it by 0.26 eV in r²SCAN, and it wasn't relaxed in that state. For the Si vacancy, in the perfect crystal: the final single point at its lowest form is magnetic, which lowers it by 0.19 eV in r²SCAN, and it wasn't relaxed in that state. For the Si vacancy, in the perfect crystal: the final single point at its highest point in any direction is magnetic, which lowers it by 0.16 eV in r²SCAN, and it wasn't relaxed in that state. r²SCAN gives CoSi moments here that are probably that functional's error, and which have moved its values at such interfaces by up to about 30%. So the other methods are the better guide.", "r²SCAN": -0.48, "PBEsol": -0.58, "RPBE": -0.39}, {"member": "coincidence interface of B20 CoSi(001) with two sheets of graphene", "note": "At the interface its lowest form is Co on Si and an empty site of Co, which in r²SCAN+rVV10 is 0.04 eV under the lowest listed one with no antisite. For the Si vacancy, at the interface: in r²SCAN+rVV10, the cell without the defect is magnetic, which may be an artefact. For the Si vacancy, at the interface: it probably lies lower just beyond the searched zone, so it may not stay at the interface. For the Si vacancy, at the interface: the final single point at its lowest form is magnetic, which lowers it by 1.06 eV in r²SCAN+rVV10, and it wasn't relaxed in that state. For the Si vacancy, at the interface: in RPBE+D4, the program warns that its dispersion energy at its highest point along [100] may not compare with other structures'. For the Si vacancy, at the interface: the final single point at its highest point along [100] is magnetic, which lowers it by 0.89 eV in r²SCAN+rVV10, and it wasn't relaxed in that state. For the Si vacancy, in the perfect crystal: the final single point at its lowest form is magnetic, which lowers it by 0.18 eV in r²SCAN+rVV10, and it wasn't relaxed in that state. For the Si vacancy, in the perfect crystal: the final single point at its highest point in any direction is magnetic, which lowers it by 0.15 eV in r²SCAN+rVV10, and it wasn't relaxed in that state. r²SCAN gives CoSi moments here that are probably that functional's error, and which have moved its values at such interfaces by up to about 30%. So the other methods are the better guide.", "r²SCAN+rVV10": -0.26, "rev-vdW-DF2": -0.25, "RPBE+D4": -0.8}], "agreement": {"margin": 0.05, "all methods": {"on_each_member's_sign": {"agree": 9, "disagree": 0}, "on_each_pair's_order": {"agree": 16, "disagree": 6, "too_close_to_tell": 6}}, "PBEsol against r²SCAN": {"on_each_member's_sign": {"agree": 8, "disagree": 0}, "on_each_pair's_order": {"agree": 16, "disagree": 4, "too_close_to_tell": 8}, "mean_difference": -0.116, "mean_absolute_difference_as_percent_of_the_mean_size": 27.0, "mean_absolute_difference_in_changes_between_members_as_percent_of_their_mean_size": 96.6}, "RPBE against r²SCAN": {"on_each_member's_sign": {"agree": 8, "disagree": 0}, "on_each_pair's_order": {"agree": 20, "disagree": 1, "too_close_to_tell": 7}, "mean_difference": 0.0362, "mean_absolute_difference_as_percent_of_the_mean_size": 19.0, "mean_absolute_difference_in_changes_between_members_as_percent_of_their_mean_size": 72.1}}}]}